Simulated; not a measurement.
{"title": "Ordered monolayers of R–OH (R = octadecyl) on bare RuAl(110)", "method": "Plane-wave PAW DFT in VASP 6.6.1, at 0 K with no vibrations. rev-vdW-DF2 relaxed the structures, and r²SCAN+rVV10, optB88-vdW and BEEF-vdW are single points on those. The three vdW-DFs use VASP's recommended PAW datasets at 500 eV, and r²SCAN+rVV10 harder ones at 600 eV. The single points have real-space projectors, a dipole correction and on a metal a finer mesh of k-points than the relaxations. Smearing is Gaussian, of 0.15 eV on a metal and otherwise 0.03, and energies are extrapolated to none. At each density, rigid molecules with extended chains were packed from random starts, the learned potential PET-MAD-S with D3 relaxed and varied the best of those, and DFT relaxed the lowest few. The free molecule is the lowest of up to four conformers, with its chain extended.", "known_errors": "This kind of calculation missed our marks against measured monolayers, each of which was compared at its measured density, or else at the one with the lowest energy per molecule. For 33 layers the change of work function was off by 0.5 to 0.6 eV (69 to 87%, by the functional), mostly too negative, which is about as poor as guessing one value. Only 8 of those were measured from a clean face, and there rev-vdW-DF2 was off by 0.4 eV (56%). The tilts of 22 were off by 23° (109%), mostly too large. The thicknesses of 13 were off by 18%, and the densities of 18 by 19%, both mostly too small. The energies are unchecked. A second, harder search of 55 random layers found a packing over 0.1 eV lower for 3 of them, by up to 0.3 eV (16%). It moved their changes of work function, which depend strongly on the packing, by about 0.14 eV (12%) on average, and by up to 1.6 eV. Finer k-points moved 16 layers' energies by at most 0.02 eV (0.3% on average). The layer is a perfect crystal with at most three molecules in its cell, on a flat face. So small a cell can space the heads unevenly, which overstates a layer's crowding. A real layer has disordered chains, domains and pinholes, and may rebuild the face, as thiolates do on Cu, Ag and Au by binding adatoms. The search started from the stated form of the head, with acidic protons free to move, so another form may be lower. No barrier to forming the layer, or to its falling apart, was calculated. The energies leave out the entropy that a gas loses on binding, and any solvent, so they don't by themselves say which density forms. ", "face": {"name": "bare RuAl(110)", "made": "The slab was cut from the bulk crystal, with 4 atomic layers. The lowest 2 are held at the bulk's places. It keeps the lattice constants of r²SCAN+rVV10, and was relaxed again in each layer's own cell.", "caveat": "In r²SCAN+rVV10 this slab is slightly lower with weak magnetic moments, which may be an artefact of the functional."}, "molecule": {"formula": "C₁₈H₃₈O", "smiles": "OCCCCCCCCCCCCCCCCCC", "R": "octadecyl"}, "equation": "R–OH → RO* + ½ H₂", "notation": "* marks what is on the face, and a negative energy is downhill from the clean face and the gas. A tilt is from the face's normal, and the thickness runs from the clean face's highest atom to each molecule's highest, both other than H, and is averaged over the cell's molecules. The change of work function is that of the vacuum level over the face, against that under the slab.", "layers": [{"molecules_per_nm²": 5.32, "area_per_molecule_Å²": 18.8, "molecules_in_the_cell": 2, "k_points": "6×8", "energy_of_the_equation_per_molecule_eV": {"rev-vdW-DF2": -2.49, "r²SCAN+rVV10": -2.57, "optB88-vdW": -3.18, "BEEF-vdW": -1.7}, "energy_per_area_in_rev-vdW-DF2_eV_per_nm²": -13.2, "change_of_work_function_eV": {"rev-vdW-DF2": -2.2, "r²SCAN+rVV10": -2.25, "optB88-vdW": -2.18, "BEEF-vdW": -2.12}, "work_function_of_the_clean_slab_eV": {"rev-vdW-DF2": 4.96, "r²SCAN+rVV10": 4.81, "optB88-vdW": 4.91, "BEEF-vdW": 4.91}, "tilt_of_each_tail_degrees": [27, 28], "thickness_Å": 21.7, "gauche_bonds_within_the_cell's_tails": 0, "each_molecule's_bonds_to_the_face_Å": ["O–Al 1.94, O–Al 2.01, O–Ru 2.43", "O–Al 1.97, O–Al 1.98, O–Ru 2.43"], "packings_relaxed_with_the_potential": 80, "DFT's_other_packings_above_it_eV_per_molecule": [0.01, 0.12]}, {"molecules_per_nm²": 3.99, "area_per_molecule_Å²": 25.1, "molecules_in_the_cell": 1, "k_points": "7×10", "energy_of_the_equation_per_molecule_eV": {"rev-vdW-DF2": -2.55, "r²SCAN+rVV10": -2.59, "optB88-vdW": -3.2, "BEEF-vdW": -2.02}, "energy_per_area_in_rev-vdW-DF2_eV_per_nm²": -10.2, "change_of_work_function_eV": {"rev-vdW-DF2": -1.92, "r²SCAN+rVV10": -2.0, "optB88-vdW": -1.9, "BEEF-vdW": -1.86}, "work_function_of_the_clean_slab_eV": {"rev-vdW-DF2": 5.03, "r²SCAN+rVV10": 4.81, "optB88-vdW": 4.91, "BEEF-vdW": 4.9}, "tilt_of_each_tail_degrees": [45], "thickness_Å": 17.7, "gauche_bonds_within_the_cell's_tails": 0, "each_molecule's_bonds_to_the_face_Å": ["O–Al 2.00, O–Al 2.00, O–Ru 2.34"], "packings_relaxed_with_the_potential": 67, "DFT's_other_packings_above_it_eV_per_molecule": [0.06]}, {"molecules_per_nm²": 3.19, "area_per_molecule_Å²": 31.3, "molecules_in_the_cell": 2, "k_points": "5×6", "energy_of_the_equation_per_molecule_eV": {"rev-vdW-DF2": -2.48, "r²SCAN+rVV10": -2.51, "optB88-vdW": -3.12, "BEEF-vdW": -1.84}, "energy_per_area_in_rev-vdW-DF2_eV_per_nm²": -7.9, "change_of_work_function_eV": {"rev-vdW-DF2": -1.57, "r²SCAN+rVV10": -1.61, "optB88-vdW": -1.55, "BEEF-vdW": -1.5}, "work_function_of_the_clean_slab_eV": {"rev-vdW-DF2": 4.97, "r²SCAN+rVV10": 4.82, "optB88-vdW": 4.92, "BEEF-vdW": 4.92}, "tilt_of_each_tail_degrees": [57, 56], "thickness_Å": 14.6, "gauche_bonds_within_the_cell's_tails": 0, "each_molecule's_bonds_to_the_face_Å": ["O–Al 1.96, O–Al 1.98, O–Ru 2.59", "O–Al 1.99, O–Al 2.00, O–Ru 2.32"], "packings_relaxed_with_the_potential": 80, "DFT's_other_packings_above_it_eV_per_molecule": [0.01, 0.01]}], "between_the_densities": {"molecules_per_nm²_with_the_lowest_energy_per_molecule": {"rev-vdW-DF2": 3.99, "r²SCAN+rVV10": 3.99, "optB88-vdW": 3.99, "BEEF-vdW": 3.99}, "one_density_is_within_0.05_eV_of_the_lowest_in_every_method": true, "energy_of_each_added_molecule_eV": {"from 3.19 to 3.99 per nm²": {"rev-vdW-DF2": -2.9, "r²SCAN+rVV10": -2.9, "optB88-vdW": -3.5, "BEEF-vdW": -2.7}, "from 3.99 to 5.32 per nm²": {"rev-vdW-DF2": -2.3, "r²SCAN+rVV10": -2.5, "optB88-vdW": -3.1, "BEEF-vdW": -0.7}}, "note": "An added molecule's energy is a small difference between two layers, which magnifies their errors several times."}, "structure_of_one_layer": {"molecules_per_nm²": 5.32, "cell_Å": [[-5.954, 4.21, 0.0], [-2.977, -4.21, 0.0], [0.0, 0.0, 48.0]], "atoms_Å": ["Ru -2.98 2.10 1.00 held", "Al -1.49 0.00 1.00 held", "Ru -2.98 0.00 3.10 held", "Al -4.47 -2.10 3.10 held", "Ru -2.97 2.10 5.23", "Al -4.47 -0.00 5.16", "Ru -5.95 -0.10 7.23", "Al -4.48 2.08 7.37", "Ru -2.98 -2.10 1.00 held", "Al -7.44 0.00 1.00 held", "Ru 0.00 0.00 3.10 held", "Al -1.49 -2.10 3.10 held", "Ru -2.98 -2.10 5.28", "Al -1.47 -0.00 5.17", "Ru -2.97 0.10 7.22", "Al -4.44 -2.08 7.42", "Ru -5.95 2.10 1.00 held", "Al -4.47 0.00 1.00 held", "Ru -5.95 0.00 3.10 held", "Al -4.47 2.10 3.10 held", "Ru -5.96 2.10 5.27", "Al -7.45 -0.00 5.17", "Ru -2.98 -4.21 7.26", "Al -1.49 -2.11 7.42", "O -5.90 2.25 8.69", "C -5.64 2.45 10.10", "C -5.51 1.13 10.87", "C -5.91 1.33 12.33", "C -6.00 0.05 13.16", "C -6.57 0.31 14.55", "C -6.69 -0.94 15.43", "C -7.27 -0.65 16.81", "C -7.37 -1.89 17.70", "C -7.94 -1.60 19.08", "C -8.03 -2.84 19.97", "C -8.60 -2.55 21.36", "C -8.70 -3.80 22.25", "C -9.26 -3.51 23.64", "C -9.36 -4.75 24.53", "C -9.93 -4.46 25.91", "C -10.02 -5.69 26.81", "C -10.62 -5.40 28.19", "C -10.71 -6.63 29.08", "H -6.48 3.04 10.51", "H -4.72 3.05 10.19", "H -6.17 0.38 10.39", "H -4.48 0.73 10.77", "H -6.89 1.84 12.37", "H -5.20 2.02 12.82", "H -6.65 -0.68 12.62", "H -5.01 -0.43 13.23", "H -7.57 0.78 14.45", "H -5.93 1.05 15.07", "H -7.32 -1.69 14.91", "H -5.69 -1.41 15.54", "H -6.64 0.11 17.32", "H -8.27 -0.19 16.70", "H -6.37 -2.35 17.80", "H -8.00 -2.65 17.19", "H -8.95 -1.14 18.98", "H -7.32 -0.84 19.59", "H -8.66 -3.60 19.47", "H -7.03 -3.29 20.07", "H -9.61 -2.10 21.26", "H -7.98 -1.79 21.87", "H -9.32 -4.56 21.74", "H -7.69 -4.25 22.35", "H -8.63 -2.75 24.14", "H -10.27 -3.06 23.54", "H -8.35 -5.21 24.63", "H -9.98 -5.51 24.03", "H -9.30 -3.69 26.41", "H -10.93 -4.00 25.81", "H -10.63 -6.46 26.31", "H -9.01 -6.13 26.93", "H -10.01 -4.62 28.69", "H -11.62 -4.96 28.06", "H -11.31 -7.42 28.59", "H -11.18 -6.41 30.05", "H -9.71 -7.05 29.28", "O -0.00 1.94 8.72", "C 0.03 1.85 10.17", "C -1.27 1.40 10.83", "C -0.95 1.02 12.28", "C -2.13 0.49 13.11", "C -1.67 0.03 14.50", "C -2.80 -0.51 15.38", "C -2.31 -0.97 16.76", "C -3.43 -1.50 17.66", "C -2.95 -1.94 19.04", "C -4.08 -2.46 19.94", "C -3.61 -2.90 21.32", "C -4.74 -3.42 22.21", "C -4.28 -3.86 23.60", "C -5.41 -4.37 24.49", "C -4.94 -4.81 25.88", "C -6.06 -5.32 26.77", "C -5.59 -5.76 28.16", "C -6.72 -6.28 29.04", "H 0.31 2.85 10.55", "H 0.83 1.15 10.43", "H -2.03 2.20 10.78", "H -1.68 0.55 10.26", "H -0.52 1.89 12.80", "H -0.15 0.25 12.28", "H -2.91 1.27 13.20", "H -2.60 -0.36 12.57", "H -1.18 0.87 15.02", "H -0.89 -0.75 14.38", "H -3.58 0.26 15.50", "H -3.29 -1.37 14.87", "H -1.54 -1.75 16.64", "H -1.81 -0.12 17.27", "H -3.93 -2.35 17.16", "H -4.21 -0.72 17.77", "H -2.45 -1.09 19.55", "H -2.18 -2.73 18.93", "H -4.85 -1.68 20.04", "H -4.58 -3.31 19.43", "H -3.11 -2.05 21.83", "H -2.84 -3.69 21.22", "H -5.51 -2.63 22.32", "H -5.24 -4.27 21.71", "H -3.50 -4.65 23.50", "H -3.77 -3.01 24.10", "H -5.91 -5.22 23.99", "H -6.18 -3.58 24.59", "H -4.17 -5.59 25.77", "H -4.43 -3.95 26.38", "H -6.83 -4.53 26.88", "H -6.57 -6.17 26.27", "H -4.82 -6.55 28.04", "H -5.08 -4.92 28.66", "H -7.47 -5.49 29.23", "H -6.34 -6.62 30.02", "H -7.23 -7.13 28.57"]}, "run_times": ["rev-vdW-DF2 relaxation of a molecule in VASP, with the learned potential PET-MAD-S choosing the steps, 2 runs (57 atoms): 377 to 434 s each on 32 vCPUs (AMD EPYC).", "single points of a molecule in VASP, in rev-vdW-DF2, optB88-vdW, BEEF-vdW (57 atoms): 462 s on 32 vCPUs (AMD EPYC).", "single points of a molecule in VASP, in r²SCAN+rVV10 (57 atoms): 810 s on 32 vCPUs (AMD EPYC).", "rev-vdW-DF2 relaxation of a molecule in VASP, with the learned potential PET-MAD-S choosing the steps (2 atoms): 160 s on 8 vCPUs (AMD EPYC).", "single points of a molecule in VASP, in rev-vdW-DF2, optB88-vdW, BEEF-vdW (2 atoms): 206 s on 8 vCPUs (AMD EPYC).", "single points of a molecule in VASP, in r²SCAN+rVV10 (2 atoms): 183 s on 8 vCPUs (AMD EPYC).", "search over packings with the learned potential PET-MAD-S and D3, 2 runs (136 to 152 atoms): 856 to 932 s each on 32 vCPUs (AMD EPYC).", "rev-vdW-DF2 relaxation in VASP, with the learned potential PET-MAD-S choosing the steps, 9 runs (72 to 152 atoms): 1,370 to 9,800 s each on 32 vCPUs (AMD EPYC, Intel Xeon).", "rev-vdW-DF2 relaxation in VASP, with the learned potential PET-MAD-S choosing the steps, 8 runs (16 to 40 atoms): 696 to 2,378 s each on 16 vCPUs (AMD EPYC).", "single points in VASP, in rev-vdW-DF2, optB88-vdW, BEEF-vdW, 5 runs (72 to 152 atoms): 2,029 to 8,681 s each on 32 vCPUs (AMD EPYC, Intel Xeon).", "single points in VASP, in r²SCAN+rVV10, 6 runs (16 to 152 atoms): 1,588 to 11,703 s each on 32 vCPUs (AMD EPYC, Intel Xeon).", "single points in VASP, in rev-vdW-DF2, with spin, 3 runs (72 to 152 atoms): 738 to 2,371 s each on 32 vCPUs (AMD EPYC).", "single points in VASP, in rev-vdW-DF2, optB88-vdW, BEEF-vdW, 5 runs (16 to 40 atoms): 1,854 to 3,930 s each on 16 vCPUs (AMD EPYC).", "search over packings with the learned potential PET-MAD-S and D3 (72 atoms): 326 s on 16 vCPUs (AMD EPYC)."]}